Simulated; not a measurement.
{"material": "Immm V₃B₄(001) on P-42m AgIn₅Se₈(001)", "family": "metals on semiconductors and insulators", "design": {"substrate": "AgIn5Se8", "film": "V3B4", "fit": 1}, "method": "One abrupt interface between two stoichiometric slabs in vacuum, at 0 K, with the film strained to the substrate. Indices are on the axes of each space group's standard setting. Each crystal was relaxed beforehand in r²SCAN+rVV10 in VASP. The learned potential PET-MAD ranked its faces and endings, and with D3 chose the arrangement, and but for magnetic metals and some other magnets set the film's thinning and inner displacements and each slab's far face, which DFT holds as they are. r²SCAN+rVV10 in our DFT code (PAW, 480 eV, dipole correction) relaxed up to 6 Å on each side of the interface, and the same atoms of each slab alone, for up to three pairs of endings. The values are those of the pair with the highest work of separation less the cost of its two cuts, which is the potential's less what the bare slabs gain in DFT. Band edges are those of the unstrained bulk crystals in HSE06, plus any spin–orbit shift from r²SCAN in VASP, lined up by the atoms' potentials in each slab's middle, and followed to the interface along any field there.", "check_against_measurements": {"summary": "The barriers were compared with published measurements on 249 pairs, whatever face was measured and with a pair's two barriers related by its measured gap, and were 0.45 eV off for electrons and 0.53 for holes (root mean square), with the largest misses on wide gaps. Their differences between two substrates under one metal beat predicting none, though for electrons only narrowly without the gaps of over 5 eV, but those between two metals on one substrate didn't: they were 0.44 eV off against 0.38, though 70% of those measured at 0.2 eV or more had the right sign. The works were compared with those of 62 pairs, mostly from liquid drops on ceramics or glass and then raised by 28% (the median by which the solid metals' calculated surface energies exceed their liquids' measured surface tensions), and were 0.76 J/m² too high on average, most of all on nitrides, SiC and diamond, and their differences were worse than predicting none (1.04 against 0.54 J/m²). The dipole is unchecked. Where two metals' barriers were calculated to differ by 0.65 eV or more, the measured difference was typically a third of that, so a ranking of metals is the calculation's, and may not hold in real contacts. The 25 electron barriers that were calculated at 0.6 eV or less, with 1.5 eV or more for holes, were 0.5 eV too low on average. About a fifth of the library was added after this comparison: most of its magnets, ordered alloys and semimetals, every crystal of over 24 atoms, and those with Pr, Nd or a noble gas. Eleven electron barriers with those metals, seven of them Cr's, were then 0.77 eV off, or 0.43 without Cr on BN, which was 2.2 eV too low. Three more were stopped unfinished.", "properties": {"electron barrier": {"bar": "missed, with an error in a change of substrate of 0.63 eV, against a bar of 0.40 and 1.31 for predicting no change", "least_change_taken_as_resolved": "0.65 eV"}, "hole barrier": {"bar": "missed, with an error in a change of substrate of 0.80 eV, against a bar of 0.40 and 1.71 for predicting no change", "least_change_taken_as_resolved": "0.8 eV"}}, "failed": {"a barrier's change between two metals on one substrate": "an error of 0.44 eV, against a bar of 0.40 and 0.38 for predicting no change", "work of separation": "an error in a change of 1.04 J/m², against a bar of 0.45 and 0.54 for predicting no change"}}, "known_limit": "Against measurements of liquid metals on crystals with a gap, this method's works of separation did worse than predicting no change. They are those of ideal, clean faces, and can be many times the measured ones, above all on diamond, SiC and nitrides.", "warnings": ["Nothing tests how far the two crystals would react in time, or whether this interface could be grown. Other faces, endings or oxygen contents can give very different values."], "caution": "Some of these results are doubtful; see the notes after them.", "substrate": {"formula": "AgIn5Se8", "space_group": "P-42m", "lattice_lengths_A": [5.809, 5.809, 11.733], "face": "(001)", "cells_in_the_ending": 2, "outer_planes_before_relaxing": "Ag, Se₄ at 1.4 Å, In₄ at 2.9 Å", "on_the_relaxed_bare_face": "each element's outermost atom lies at a depth of 0.0 Å for Ag, 0.1 Å for Se and 1.7 Å for In", "hse06_gap_eV": 1.18, "r2scan_rvv10_gap_without_spin_orbit_coupling_eV": 0.64, "spin_orbit_coupling_included": true, "bare_ionisation_energy_eV": 6.03, "bare_electron_affinity_eV": 4.85}, "film": {"formula": "V3B4", "space_group": "Immm", "lattice_lengths_A": [2.967, 3.022, 13.148], "face": "(001)", "cells_in_the_ending": 1, "outer_planes_before_relaxing": "V, B at 0.7 Å, B at 1.6 Å, V at 2.5 Å", "on_the_relaxed_bare_face": "each element's outermost atom lies at a depth of 0.0 Å for V and 0.6 Å for B", "note": "The lattice lengths are the unstrained crystal's, and the bare levels the strained film's.", "bare_work_function_eV": 4.3}, "fit": "8 cells of V₃B₄(001) on 2 of AgIn₅Se₈(001), with [100] along [010], in 67.5 Å² and 168 atoms; the film is strained by −2.1% and −3.9% in the plane and +1.3% along its normal", "values": {"electron_barrier_eV": 0.57, "hole_barrier_eV": 0.61, "work_of_separation_J_per_m2": 2.46, "shortest_distance_across_A": 2.33, "interface_dipole_eV": -1.12}, "standard_errors": {}, "definitions": {"electron_barrier_eV": "The substrate's conduction edge less the Fermi level.", "hole_barrier_eV": "The Fermi level less the substrate's valence edge.", "work_of_separation_J_per_m2": "The energy to part the interface into two relaxed slabs, with the film still strained.", "shortest_distance_across_A": "The shortest distance between an atom of the substrate and one of the film.", "interface_dipole_eV": "How far joining raises the film's levels against the substrate's, from where a common vacuum level puts them."}, "search": ["the learned potential PET-MAD, with D3's dispersion, relaxed 32 placings, and has a work of separation of 2.68 J/m² for this one", "AgIn₅Se₈(001) is made neutral by a partly filled outer plane, and ends, before relaxing and in 2 cells of its face, in Ag, Se₄ at 1.4 Å, In₄ at 2.9 Å", "V₃B₄ ends, before relaxing and in one cell of its face, in V, B at 0.7 Å, B at 1.6 Å, V at 2.5 Å"], "other_endings": [], "bonding": "shortest distance across 2.33 Å (B–Se, the film's atom first); contacts within 1.17 times their covalent radii and 0.7 Å of both atoms' shortest: B–Se 1.5 per nm² at 2.33 Å, V–Se 17.8 per nm² at 2.52–2.65 Å, B–Ag 1.5 per nm² at 2.59 Å, V–Ag 5.9 per nm² at 2.76–2.89 Å, V–In 5.9 per nm² at 2.81–3.24 Å", "structure": {"cell_A": [[0.0, 5.809, 0.0], [-11.618, 0.0, 0.0], [0.0, 0.0, 48.0]], "symbols": "Ag Se Se Se Se In In In In Se Se Se Se In In Se Se Se Se In In In In Se Se Se Se Ag Ag Se Se Se Se In In In In Se Se Se Se In In Se Se Se Se In In In In Se Se Se Se Ag V B B V B B V V B B V B B V V B B V B B V V B B V B B V V B B V B B V V B B V B B V V B B V B B V V B B V B B V V B B V B B V V B B V B B V V B B V B B V V B B V B B V V B B V B B V V B B V B B V V B B V B B V V B B V B B V", "substrate_atoms": 56, "positions_from_the_learned_potential_A": [[-0.0, 0.0, 6.75], [-1.73, 1.73, 6.95], [-4.37, 4.37, 6.89], [-7.25, 1.46, 6.89], [-9.89, 4.08, 6.95], [-11.62, 2.91, 8.5], [-3.01, 5.8, 8.45], [-5.81, 2.91, 8.39], [-8.6, 0.02, 8.45], [-1.34, 4.53, 10.12], [-4.52, 1.35, 10.15], [-7.1, 4.46, 10.15], [-10.28, 1.29, 10.12], [-2.9, 2.9, 11.46], [-8.71, 2.9, 11.46], [-1.31, 1.31, 12.76], [-4.5, 4.5, 12.76], [-7.11, 1.31, 12.76], [-10.31, 4.5, 12.76], [-2.9, 0.0, 14.45], [0.0, 2.9, 14.45], [-8.71, 0.0, 14.45], [-5.81, 2.9, 14.45], [-1.6, 4.21, 15.96], [-4.21, 1.6, 15.96], [-7.41, 4.21, 15.96], [-10.02, 1.6, 15.96], [0.0, 0.0, 17.32], [-5.81, 0.0, 17.32], [-1.6, 1.6, 18.69], [-4.21, 4.21, 18.69], [-7.41, 1.6, 18.69], [-10.02, 4.21, 18.69], [0.0, 2.9, 20.2], [-2.9, 0.0, 20.2], [-5.81, 2.9, 20.2], [-8.71, 0.0, 20.2], [-1.31, 4.5, 21.88], [-4.5, 1.31, 21.88], [-7.11, 4.5, 21.88], [-10.31, 1.31, 21.88], [-2.9, 2.9, 23.19], [-8.71, 2.9, 23.19], [-1.51, 1.42, 24.73], [-3.99, 4.89, 24.47], [-6.89, 1.79, 24.71], [-9.94, 4.68, 24.58], [-3.68, 4.53, 27.05], [-11.57, 3.11, 25.74], [-7.36, 1.8, 27.33], [-6.65, 4.81, 25.09], [-1.17, 4.63, 27.67], [-3.21, 1.73, 28.04], [-8.94, 4.67, 28.14], [-10.25, 1.75, 27.57], [-6.21, 4.7, 27.8], [-0.23, 1.76, 41.25], [-1.69, 3.21, 40.69], [-1.68, 1.76, 39.72], [-0.23, 3.21, 38.81], [-1.68, 1.76, 37.98], [-1.68, 3.21, 37.04], [-0.23, 4.66, 36.34], [-10.4, 3.21, 34.7], [-0.23, 4.66, 34.01], [-0.23, 3.21, 33.07], [-1.68, 1.76, 32.22], [-0.23, 3.21, 31.3], [-0.21, 4.66, 30.43], [-1.71, 3.2, 29.69], [-8.95, 1.76, 41.25], [-10.4, 3.21, 40.69], [-10.4, 1.76, 39.72], [-8.95, 3.21, 38.81], [-10.4, 1.76, 37.98], [-10.4, 3.21, 37.04], [-8.95, 4.66, 36.34], [-7.49, 3.21, 34.7], [-8.95, 4.66, 34.01], [-8.95, 3.21, 33.08], [-10.41, 1.76, 32.21], [-8.96, 3.2, 31.35], [-8.96, 4.67, 30.54], [-10.36, 3.21, 29.66], [-6.04, 1.76, 41.25], [-7.5, 3.21, 40.69], [-7.49, 1.76, 39.72], [-6.04, 3.21, 38.81], [-7.49, 1.76, 37.98], [-7.49, 3.21, 37.04], [-6.04, 4.66, 36.34], [-4.59, 3.21, 34.7], [-6.04, 4.66, 34.0], [-6.04, 3.21, 33.06], [-7.49, 1.76, 32.21], [-6.03, 3.21, 31.31], [-6.03, 4.67, 30.39], [-7.52, 3.22, 29.76], [-3.14, 1.76, 41.25], [-4.59, 3.21, 40.69], [-4.59, 1.76, 39.72], [-3.14, 3.21, 38.81], [-4.59, 1.76, 37.98], [-4.59, 3.21, 37.04], [-3.14, 4.66, 36.34], [-1.68, 3.21, 34.7], [-3.14, 4.66, 34.01], [-3.13, 3.22, 33.08], [-4.58, 1.76, 32.22], [-3.14, 3.23, 31.34], [-3.14, 4.66, 30.4], [-4.55, 3.18, 29.68], [-0.23, 4.66, 41.25], [-1.69, 0.3, 40.69], [-1.68, 4.66, 39.72], [-0.23, 0.31, 38.81], [-1.68, 4.66, 37.98], [-1.68, 0.31, 37.04], [-0.23, 1.76, 36.34], [-10.4, 0.31, 34.7], [-0.23, 1.76, 34.01], [-0.23, 0.31, 33.07], [-1.68, 4.66, 32.2], [-0.23, 0.31, 31.31], [-0.24, 1.76, 30.39], [-1.7, 0.31, 29.69], [-8.95, 4.66, 41.25], [-10.4, 0.3, 40.69], [-10.4, 4.66, 39.72], [-8.95, 0.31, 38.81], [-10.4, 4.66, 37.98], [-10.4, 0.31, 37.04], [-8.95, 1.76, 36.34], [-7.49, 0.31, 34.7], [-8.95, 1.76, 34.02], [-8.95, 0.31, 33.08], [-10.4, 4.66, 32.23], [-8.96, 0.32, 31.35], [-8.95, 1.76, 30.44], [-10.38, 0.31, 29.68], [-6.04, 4.66, 41.25], [-7.5, 0.3, 40.69], [-7.49, 4.66, 39.72], [-6.04, 0.31, 38.81], [-7.49, 4.66, 37.98], [-7.49, 0.31, 37.04], [-6.04, 1.76, 36.34], [-4.59, 0.31, 34.7], [-6.04, 1.76, 34.01], [-6.04, 0.31, 33.06], [-7.49, 4.66, 32.22], [-6.03, 0.31, 31.31], [-6.03, 1.76, 30.39], [-7.53, 0.3, 29.75], [-3.14, 4.66, 41.25], [-4.59, 0.3, 40.69], [-4.59, 4.66, 39.72], [-3.14, 0.31, 38.81], [-4.59, 4.66, 37.98], [-4.59, 0.31, 37.04], [-3.14, 1.76, 36.34], [-1.68, 0.31, 34.7], [-3.14, 1.76, 34.01], [-3.13, 0.3, 33.08], [-4.59, 4.66, 32.2], [-3.13, 0.29, 31.34], [-3.12, 1.76, 30.53], [-4.55, 0.34, 29.69]], "relaxed_positions_A": [[-0.0, 0.0, 6.75], [-1.73, 1.73, 6.95], [-4.37, 4.37, 6.89], [-7.25, 1.46, 6.89], [-9.89, 4.08, 6.95], [-11.62, 2.91, 8.5], [-3.01, 5.8, 8.45], [-5.81, 2.91, 8.39], [-8.6, 0.02, 8.45], [-1.34, 4.53, 10.12], [-4.52, 1.35, 10.15], [-7.1, 4.46, 10.15], [-10.28, 1.29, 10.12], [-2.9, 2.9, 11.46], [-8.71, 2.9, 11.46], [-1.31, 1.31, 12.76], [-4.5, 4.5, 12.76], [-7.11, 1.31, 12.76], [-10.31, 4.5, 12.76], [-2.9, 0.0, 14.45], [0.0, 2.9, 14.45], [-8.71, 0.0, 14.45], [-5.81, 2.9, 14.45], [-1.6, 4.21, 15.96], [-4.21, 1.6, 15.96], [-7.41, 4.21, 15.96], [-10.02, 1.6, 15.96], [0.0, 0.0, 17.32], [-5.81, 0.0, 17.32], [-1.6, 1.6, 18.69], [-4.21, 4.21, 18.69], [-7.41, 1.6, 18.69], [-10.02, 4.21, 18.69], [0.0, 2.9, 20.2], [-2.9, 0.0, 20.2], [-5.81, 2.9, 20.2], [-8.71, 0.0, 20.2], [-1.31, 4.5, 21.88], [-4.5, 1.31, 21.88], [-7.11, 4.5, 21.88], [-10.31, 1.31, 21.88], [-2.9, 2.9, 23.19], [-8.71, 2.9, 23.19], [-1.53, 1.42, 24.74], [-4.05, 4.87, 24.45], [-6.85, 1.77, 24.68], [-9.91, 4.68, 24.62], [-3.69, 4.54, 27.02], [-11.56, 3.08, 25.74], [-7.2, 1.8, 27.34], [-6.73, 4.8, 25.13], [-1.16, 4.66, 27.64], [-3.2, 1.73, 28.07], [-8.96, 4.67, 28.2], [-10.25, 1.73, 27.56], [-6.19, 4.69, 27.81], [-0.24, 1.76, 41.28], [-1.69, 3.21, 40.71], [-1.69, 1.76, 39.75], [-0.24, 3.21, 38.84], [-1.69, 1.76, 38.0], [-1.69, 3.21, 37.07], [-0.24, 4.67, 36.37], [-10.4, 3.21, 34.73], [-0.24, 4.67, 34.03], [-0.24, 3.21, 33.09], [-1.69, 1.76, 32.24], [-0.23, 3.21, 31.33], [-0.21, 4.66, 30.44], [-1.69, 3.21, 29.68], [-8.95, 1.76, 41.28], [-10.4, 3.21, 40.71], [-10.4, 1.76, 39.75], [-8.95, 3.21, 38.84], [-10.4, 1.76, 38.0], [-10.4, 3.21, 37.07], [-8.95, 4.67, 36.37], [-7.5, 3.21, 34.73], [-8.95, 4.67, 34.04], [-8.95, 3.21, 33.1], [-10.41, 1.76, 32.21], [-8.96, 3.21, 31.36], [-8.95, 4.67, 30.53], [-10.38, 3.19, 29.67], [-6.05, 1.76, 41.28], [-7.5, 3.21, 40.71], [-7.5, 1.76, 39.75], [-6.04, 3.21, 38.84], [-7.5, 1.76, 38.0], [-7.5, 3.21, 37.07], [-6.05, 4.67, 36.37], [-4.59, 3.21, 34.73], [-6.04, 4.67, 34.03], [-6.04, 3.21, 33.09], [-7.49, 1.76, 32.23], [-6.04, 3.22, 31.33], [-6.04, 4.67, 30.4], [-7.51, 3.2, 29.76], [-3.14, 1.76, 41.28], [-4.59, 3.21, 40.71], [-4.59, 1.76, 39.75], [-3.14, 3.21, 38.84], [-4.59, 1.76, 38.0], [-4.59, 3.21, 37.07], [-3.14, 4.67, 36.37], [-1.69, 3.21, 34.73], [-3.14, 4.67, 34.03], [-3.14, 3.22, 33.09], [-4.59, 1.76, 32.23], [-3.14, 3.22, 31.34], [-3.14, 4.66, 30.41], [-4.58, 3.19, 29.69], [-0.24, 4.67, 41.28], [-1.69, 0.31, 40.71], [-1.69, 4.67, 39.75], [-0.24, 0.31, 38.84], [-1.69, 4.67, 38.0], [-1.69, 0.31, 37.07], [-0.24, 1.76, 36.37], [-10.4, 0.31, 34.73], [-0.23, 1.76, 34.03], [-0.24, 0.31, 33.09], [-1.68, 4.66, 32.21], [-0.24, 0.31, 31.33], [-0.26, 1.76, 30.41], [-1.68, 0.31, 29.69], [-8.95, 4.67, 41.28], [-10.4, 0.31, 40.71], [-10.4, 4.67, 39.75], [-8.95, 0.31, 38.84], [-10.4, 4.67, 38.0], [-10.4, 0.31, 37.07], [-8.95, 1.76, 36.37], [-7.5, 0.31, 34.73], [-8.95, 1.76, 34.04], [-8.95, 0.31, 33.1], [-10.4, 4.67, 32.25], [-8.96, 0.32, 31.36], [-8.95, 1.76, 30.45], [-10.4, 0.33, 29.69], [-6.05, 4.67, 41.28], [-7.5, 0.31, 40.71], [-7.5, 4.67, 39.75], [-6.04, 0.31, 38.84], [-7.5, 4.67, 38.0], [-7.5, 0.31, 37.07], [-6.05, 1.76, 36.37], [-4.59, 0.31, 34.73], [-6.04, 1.76, 34.03], [-6.04, 0.31, 33.09], [-7.5, 4.67, 32.24], [-6.04, 0.31, 31.33], [-6.03, 1.76, 30.42], [-7.51, 0.33, 29.76], [-3.14, 4.67, 41.28], [-4.59, 0.31, 40.71], [-4.59, 4.67, 39.75], [-3.14, 0.31, 38.84], [-4.59, 4.67, 38.0], [-4.59, 0.31, 37.07], [-3.14, 1.76, 36.37], [-1.69, 0.31, 34.73], [-3.14, 1.76, 34.03], [-3.14, 0.31, 33.09], [-4.59, 4.66, 32.22], [-3.14, 0.29, 31.34], [-3.13, 1.76, 30.52], [-4.58, 0.33, 29.7]], "largest_force_eV_per_A": 0.013}, "notes_on_the_results": {"warnings": ["AgIn₅Se₈'s bare levels, and so the dipole, are those of its partly filled plane, and may be far from a real surface's. So may the line-up, where the crystals hardly bond.", "The joined cell has rearranged, moving an atom of In in AgIn₅Se₈ by 2.6 Å, and another search could end elsewhere.", "The crystals have begun to react or mix, and the values include that. These atoms have lost at least half of their shortest bonds to their own crystal, and are bonded to the other: 1 In of AgIn₅Se₈ (from Se to V), 1 Se of AgIn₅Se₈ (from In to B) and 1 Ag of AgIn₅Se₈ (from Se to B)."]}, "run_times": ["structure search with the learned potential PET-MAD and D3 (168 atoms): 333 s on 16 vCPUs (AMD EPYC).", "r²SCAN+rVV10 potentials and edges of a bulk crystal in our DFT code (14 atoms): 7 s on 16 vCPUs (AMD EPYC).", "HSE06 band edges of a bulk crystal in our DFT code (14 atoms): 17 s on 16 vCPUs (AMD EPYC).", "r²SCAN+rVV10 relaxation of a slab in our DFT code, 3 runs (56 to 168 atoms): 39 to 728 s each on 16 vCPUs (AMD EPYC, Intel Xeon).", "r²SCAN+rVV10 single point of a slab in our DFT code (168 atoms): 528 s on 60 vCPUs (Intel Xeon).", "r²SCAN+rVV10 single point of a slab in our DFT code, 2 runs (56 to 112 atoms): 38 to 248 s each on 16 vCPUs (AMD EPYC, Intel Xeon)."]}